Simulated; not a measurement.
{"material": "I-42m V₃S(110) on Fm-3m PbS(100)", "family": "metals on semiconductors and insulators", "design": {"substrate": "PbS", "film": "V3S", "fit": 1}, "method": "One abrupt interface between two stoichiometric slabs in vacuum, at 0 K, with the film strained to the substrate. Indices are on the axes of each space group's standard setting. Each crystal was relaxed beforehand in r²SCAN+rVV10 in VASP. The learned potential PET-MAD ranked its faces and endings, and with D3 chose the arrangement, and but for magnetic metals and some other magnets set the film's thinning and inner displacements and each slab's far face, which DFT holds as they are. r²SCAN+rVV10 in our DFT code (PAW, 480 eV, dipole correction) relaxed up to 6 Å on each side of the interface, and the same atoms of each slab alone, for up to three pairs of endings. The values are those of the pair with the highest work of separation less the cost of its two cuts, which is the potential's less what the bare slabs gain in DFT. Band edges are those of the unstrained bulk crystals in HSE06, plus any spin–orbit shift, lined up by the atoms' potentials in each slab's middle, and followed to the interface along any field there. The spin–orbit shifts of PbS are HSE06's own, on that build. They're how far the whole zone's edges move, against the mean potential, when the coupling is turned on.", "check_against_measurements": {"summary": "The barriers were compared with published measurements on 249 pairs, whatever face was measured and with a pair's two barriers related by its measured gap, and were 0.45 eV off for electrons and 0.53 for holes (root mean square), with the largest misses on wide gaps. Their differences between two substrates under one metal beat predicting none, though for electrons only narrowly without the gaps of over 5 eV, but those between two metals on one substrate didn't: they were 0.44 eV off against 0.38, though 70% of those measured at 0.2 eV or more had the right sign. The works were compared with those of 62 pairs, mostly from liquid drops on ceramics or glass and then raised by 28% (the median by which the solid metals' calculated surface energies exceed their liquids' measured surface tensions), and were 0.76 J/m² too high on average, most of all on nitrides, SiC and diamond, and their differences were worse than predicting none (1.04 against 0.54 J/m²). The dipole is unchecked. Where two metals' barriers were calculated to differ by 0.65 eV or more, the measured difference was typically a third of that, so a ranking of metals is the calculation's, and may not hold in real contacts. The 25 electron barriers that were calculated at 0.6 eV or less, with 1.5 eV or more for holes, were 0.5 eV too low on average. About a fifth of the library was added after this comparison: most of its magnets, ordered alloys and semimetals, every crystal of over 24 atoms, and those with Pr, Nd or a noble gas. Eleven electron barriers with those metals, seven of them Cr's, were then 0.77 eV off, or 0.43 without Cr on BN, which was 2.2 eV too low. Three more were stopped unfinished.", "properties": {"electron barrier": {"bar": "missed, with an error in a change of substrate of 0.63 eV, against a bar of 0.40 and 1.31 for predicting no change", "least_change_taken_as_resolved": "0.65 eV"}, "hole barrier": {"bar": "missed, with an error in a change of substrate of 0.80 eV, against a bar of 0.40 and 1.71 for predicting no change", "least_change_taken_as_resolved": "0.8 eV"}}, "failed": {"a barrier's change between two metals on one substrate": "an error of 0.44 eV, against a bar of 0.40 and 0.38 for predicting no change", "work of separation": "an error in a change of 1.04 J/m², against a bar of 0.45 and 0.54 for predicting no change"}}, "known_limit": "Against measurements of liquid metals on crystals with a gap, this method's works of separation did worse than predicting no change. They are those of ideal, clean faces, and can be many times the measured ones, above all on diamond, SiC and nitrides. Our DFT code often warns that a k-mesh, which is shifted off Γ, lacks the crystal's symmetry. For 107 bulk crystals with that warning, the HSE06 gaps were within 0.1 eV of VASP's. Its effect on the slabs is untested.", "warnings": ["Nothing tests how far the two crystals would react in time, or whether this interface could be grown. Other faces, endings or oxygen contents can give very different values."], "caution": "Some of these results are doubtful; see the notes after them.", "substrate": {"formula": "PbS", "space_group": "Fm-3m", "lattice_lengths_A": [5.944, 5.944, 5.944], "face": "(100)", "cells_in_the_ending": 1, "outer_planes_before_relaxing": "PbS, PbS at 3.0 Å", "on_the_relaxed_bare_face": "each element's outermost atom lies at a depth of 0.0 Å for Pb and 0.0 Å for S", "hse06_gap_eV": 0.3, "r2scan_rvv10_gap_without_spin_orbit_coupling_eV": 0.59, "spin_orbit_coupling_included": true, "bare_ionisation_energy_eV": 4.4, "bare_electron_affinity_eV": 4.1}, "film": {"formula": "V3S", "space_group": "I-42m", "lattice_lengths_A": [9.382, 9.382, 4.521], "face": "(110)", "cells_in_the_ending": 1, "outer_planes_before_relaxing": "V₃, S₂ at 0.7 Å, V at 1.4 Å, V₄ at 2.7 Å", "on_the_relaxed_bare_face": "each element's outermost atom lies at a depth of 0.0 Å for V and 0.1 Å for S", "note": "The lattice lengths are the unstrained crystal's, and the bare levels the strained film's.", "bare_work_function_eV": 3.61}, "fit": "3 cells of V₃S(110) on 5 of PbS(100), with [1-1-3] along [01-3], in 88.3 Å² and 176 atoms; the film is strained by +0.2% and −2.0% in the plane and +1.0% along its normal", "values": {"electron_barrier_eV": null, "hole_barrier_eV": null, "work_of_separation_J_per_m2": 1.73, "shortest_distance_across_A": 2.27, "interface_dipole_eV": null}, "standard_errors": {"electron_barrier_eV": null, "hole_barrier_eV": null, "interface_dipole_eV": null}, "definitions": {"electron_barrier_eV": "The substrate's conduction edge less the Fermi level.", "hole_barrier_eV": "The Fermi level less the substrate's valence edge.", "work_of_separation_J_per_m2": "The energy to part the interface into two relaxed slabs, with the film still strained.", "shortest_distance_across_A": "The shortest distance between an atom of the substrate and one of the film.", "interface_dipole_eV": "How far joining raises the film's levels against the substrate's, from where a common vacuum level puts them.", "standard_errors": "Rough allowances for tied endings, a field in a slab, charge in r²SCAN's bands or a semimetal's gap on the k-mesh. They aren't statistical, and leave out the method's own error."}, "search": ["the learned potential PET-MAD, with D3's dispersion, relaxed 32 placings, and has a work of separation of 1.79 J/m² for this one", "PbS ends, before relaxing and in one cell of its face, in PbS, PbS at 3.0 Å", "V₃S ends, before relaxing and in one cell of its face, in V₃, S₂ at 0.7 Å, V at 1.4 Å, V₄ at 2.7 Å"], "other_endings": [], "bonding": "shortest distance across 2.27 Å (V–S, the film's atom first); contacts within 1.17 times their covalent radii and 0.7 Å of both atoms' shortest: V–S 11.3 per nm² at 2.27–2.59 Å, V–Pb 5.7 per nm² at 2.82–2.98 Å", "structure": {"cell_A": [[4.203, 8.407, 0.0], [-8.407, 4.203, 0.0], [0.0, 0.0, 48.0]], "symbols": "Pb S Pb S Pb S Pb S Pb S Pb S Pb S Pb S Pb S Pb S Pb S Pb S Pb S Pb S Pb S Pb S Pb S Pb S Pb S Pb S Pb S Pb S Pb S Pb S Pb S Pb S Pb S Pb S Pb S Pb S Pb S Pb S Pb S Pb S Pb S Pb S Pb S Pb S Pb S Pb S V V V S S V V V V V V S S V V V V V V S S V V V V V V S S V V V V V V S S V V V V V V S S V V V V V V S S V V V V V V S S V V V V V V S S V V V V V V S S V V V V V V S S V V V V V V S S V V V", "substrate_atoms": 80, "positions_from_the_learned_potential_A": [[-2.1, 6.31, 6.69], [-4.2, 4.21, 6.74], [-4.2, 4.2, 9.51], [-2.1, 6.3, 9.47], [-2.1, 6.3, 12.62], [-4.2, 4.2, 12.62], [-4.2, 4.2, 15.6], [-2.1, 6.3, 15.6], [-2.1, 6.3, 18.57], [-4.2, 4.2, 18.57], [-4.2, 4.2, 21.54], [-2.1, 6.3, 21.54], [-2.12, 6.23, 24.4], [-4.2, 4.29, 24.4], [-4.68, 3.11, 27.4], [-1.69, 5.01, 27.88], [-2.1, 10.51, 6.69], [-4.2, 8.41, 6.74], [-4.2, 8.4, 9.51], [-2.1, 10.51, 9.47], [-2.1, 10.51, 12.62], [-4.2, 8.41, 12.62], [-4.2, 8.41, 15.6], [-2.1, 10.51, 15.6], [-2.1, 10.51, 18.57], [-4.2, 8.41, 18.57], [-4.2, 8.41, 21.54], [-2.1, 10.51, 21.54], [-2.11, 10.4, 24.42], [-4.2, 8.44, 24.38], [-3.99, 6.65, 27.52], [-2.69, 9.6, 27.82], [-6.3, 6.31, 6.69], [-8.4, 4.21, 6.74], [-4.2, 12.61, 9.51], [-6.3, 6.3, 9.47], [-6.3, 6.3, 12.62], [0.0, 0.0, 12.62], [0.0, 0.0, 15.6], [-6.3, 6.3, 15.6], [-6.3, 6.3, 18.57], [0.0, 0.0, 18.57], [0.0, 0.0, 21.54], [-6.3, 6.3, 21.54], [-6.32, 6.26, 24.41], [-0.01, 0.08, 24.41], [-4.66, 11.36, 27.35], [-6.44, 5.32, 27.85], [2.11, 6.31, 6.69], [0.01, 4.21, 6.74], [0.0, 4.2, 9.51], [2.11, 6.3, 9.47], [2.1, 6.3, 12.62], [0.0, 4.2, 12.62], [0.0, 4.2, 15.6], [2.1, 6.3, 15.6], [2.1, 6.3, 18.57], [0.0, 4.2, 18.57], [0.0, 4.2, 21.54], [2.1, 6.3, 21.54], [2.13, 6.17, 24.4], [0.01, 4.26, 24.38], [-0.54, 2.47, 27.43], [-5.95, 8.89, 27.87], [-2.1, 2.1, 6.69], [0.01, 8.41, 6.74], [0.0, 8.4, 9.51], [-2.1, 2.1, 9.47], [-2.1, 2.1, 12.62], [0.0, 8.41, 12.62], [0.0, 8.41, 15.6], [-2.1, 2.1, 15.6], [-2.1, 2.1, 18.57], [0.0, 8.41, 18.57], [0.0, 8.41, 21.54], [-2.1, 2.1, 21.54], [-2.1, 2.04, 24.42], [-0.04, 8.49, 24.42], [0.28, 6.91, 27.2], [1.36, 9.28, 27.98], [-3.42, 6.61, 41.31], [0.03, 4.03, 40.99], [-6.02, 6.69, 40.99], [0.18, 1.73, 41.19], [2.25, 4.75, 41.19], [-4.05, 8.52, 40.19], [-0.78, 2.66, 38.93], [-4.54, 6.07, 38.93], [-0.22, 5.25, 38.93], [-6.55, 7.81, 38.92], [-2.62, 4.27, 37.69], [2.21, 4.78, 36.97], [0.21, 1.8, 36.98], [-5.95, 6.74, 36.55], [-0.05, 4.06, 36.55], [-1.94, 2.22, 36.28], [-4.04, 8.53, 34.93], [0.64, 1.94, 34.65], [1.75, 4.63, 34.65], [-0.47, 3.91, 34.18], [-5.52, 6.89, 34.21], [-3.34, 6.4, 33.5], [-1.54, 4.79, 32.3], [-5.24, 8.22, 32.3], [0.57, 3.09, 32.3], [-5.87, 5.59, 32.33], [-1.97, 2.14, 31.07], [-5.6, 6.91, 30.44], [-0.53, 3.82, 30.4], [1.61, 4.61, 30.02], [0.68, 1.86, 29.92], [-2.78, 4.38, 29.8], [-2.01, 2.41, 41.31], [-6.98, 4.03, 40.99], [-4.62, 2.48, 40.99], [-2.63, 10.13, 41.19], [-4.75, 4.75, 41.19], [-2.65, 4.32, 40.19], [-3.58, 11.06, 38.93], [-3.14, 1.87, 38.93], [-7.23, 5.25, 38.93], [-5.15, 3.6, 38.92], [2.98, 8.47, 37.69], [-4.79, 4.78, 36.97], [-2.59, 10.2, 36.98], [-4.55, 2.54, 36.55], [-7.06, 4.06, 36.55], [-4.74, 10.63, 36.28], [-2.64, 4.32, 34.93], [-2.16, 10.35, 34.65], [-5.25, 4.64, 34.65], [-7.49, 3.9, 34.19], [-4.1, 2.68, 34.24], [-1.92, 2.18, 33.51], [-0.11, 0.55, 32.27], [-3.86, 4.0, 32.32], [-2.29, 11.5, 32.27], [-0.29, 9.8, 32.36], [-4.78, 10.53, 30.98], [-4.16, 2.64, 30.44], [-7.56, 3.8, 30.32], [-5.33, 4.58, 29.91], [-2.09, 10.3, 30.0], [2.87, 8.67, 29.73], [-4.82, 10.82, 41.31], [-1.37, 8.24, 40.99], [0.99, 6.69, 40.99], [-1.22, 5.93, 41.19], [0.85, 8.95, 41.19], [2.96, 8.52, 40.19], [-2.18, 6.86, 38.93], [2.46, 6.07, 38.93], [-1.62, 9.45, 38.93], [0.46, 7.81, 38.92], [-4.02, 8.47, 37.69], [0.81, 8.98, 36.97], [-1.19, 6.0, 36.98], [1.05, 6.74, 36.55], [-1.46, 8.26, 36.55], [-3.34, 6.42, 36.28], [2.97, 8.53, 34.93], [-0.76, 6.15, 34.65], [0.35, 8.83, 34.65], [-1.88, 8.12, 34.17], [1.51, 6.88, 34.24], [-4.73, 10.6, 33.49], [-2.94, 8.96, 32.25], [1.74, 8.17, 32.3], [-0.93, 7.28, 32.25], [1.1, 5.65, 32.32], [-3.4, 6.36, 30.94], [1.47, 6.87, 30.35], [-1.96, 8.02, 30.28], [0.23, 8.78, 30.01], [-0.71, 6.08, 29.94], [-4.17, 8.67, 29.56]], "relaxed_positions_A": [[-2.1, 6.31, 6.69], [-4.2, 4.21, 6.74], [-4.2, 4.2, 9.51], [-2.1, 6.3, 9.47], [-2.1, 6.3, 12.62], [-4.2, 4.2, 12.62], [-4.2, 4.2, 15.6], [-2.1, 6.3, 15.6], [-2.1, 6.3, 18.57], [-4.2, 4.2, 18.57], [-4.2, 4.2, 21.54], [-2.1, 6.3, 21.54], [-2.09, 6.22, 24.38], [-4.18, 4.3, 24.38], [-4.68, 3.09, 27.42], [-1.72, 5.02, 27.9], [-2.1, 10.51, 6.69], [-4.2, 8.41, 6.74], [-4.2, 8.4, 9.51], [-2.1, 10.51, 9.47], [-2.1, 10.51, 12.62], [-4.2, 8.41, 12.62], [-4.2, 8.41, 15.6], [-2.1, 10.51, 15.6], [-2.1, 10.51, 18.57], [-4.2, 8.41, 18.57], [-4.2, 8.41, 21.54], [-2.1, 10.51, 21.54], [-2.12, 10.4, 24.42], [-4.21, 8.45, 24.39], [-3.97, 6.75, 27.36], [-2.67, 9.57, 27.84], [-6.3, 6.31, 6.69], [-8.4, 4.21, 6.74], [-4.2, 12.61, 9.51], [-6.3, 6.3, 9.47], [-6.3, 6.3, 12.62], [0.0, 0.0, 12.62], [0.0, 0.0, 15.6], [-6.3, 6.3, 15.6], [-6.3, 6.3, 18.57], [0.0, 0.0, 18.57], [0.0, 0.0, 21.54], [-6.3, 6.3, 21.54], [-6.35, 6.24, 24.41], [-0.02, 0.06, 24.41], [-4.64, 11.36, 27.34], [-6.35, 5.32, 27.85], [2.11, 6.31, 6.69], [0.01, 4.21, 6.74], [0.0, 4.2, 9.51], [2.11, 6.3, 9.47], [2.1, 6.3, 12.62], [0.0, 4.2, 12.62], [0.0, 4.2, 15.6], [2.1, 6.3, 15.6], [2.1, 6.3, 18.57], [0.0, 4.2, 18.57], [0.0, 4.2, 21.54], [2.1, 6.3, 21.54], [2.12, 6.17, 24.39], [0.02, 4.26, 24.37], [-0.47, 2.45, 27.45], [-5.88, 8.88, 27.9], [-2.1, 2.1, 6.69], [0.01, 8.41, 6.74], [0.0, 8.4, 9.51], [-2.1, 2.1, 9.47], [-2.1, 2.1, 12.62], [0.0, 8.41, 12.62], [0.0, 8.41, 15.6], [-2.1, 2.1, 15.6], [-2.1, 2.1, 18.57], [0.0, 8.41, 18.57], [0.0, 8.41, 21.54], [-2.1, 2.1, 21.54], [-2.12, 2.05, 24.44], [-0.03, 8.5, 24.4], [0.24, 6.94, 27.25], [1.41, 9.3, 28.01], [-3.44, 6.57, 41.4], [0.0, 3.99, 41.09], [-6.04, 6.65, 41.09], [0.15, 1.69, 41.29], [2.22, 4.71, 41.28], [-4.08, 8.48, 40.29], [-0.81, 2.62, 39.03], [-4.57, 6.03, 39.02], [-0.25, 5.21, 39.03], [-6.58, 7.77, 39.02], [-2.65, 4.23, 37.79], [2.18, 4.74, 37.06], [0.18, 1.76, 37.08], [-5.98, 6.7, 36.65], [-0.08, 4.02, 36.64], [-1.96, 2.18, 36.38], [-4.07, 8.49, 35.02], [0.63, 1.91, 34.74], [1.72, 4.6, 34.75], [-0.51, 3.86, 34.29], [-5.54, 6.86, 34.28], [-3.37, 6.36, 33.55], [-1.54, 4.77, 32.36], [-5.25, 8.2, 32.37], [0.54, 3.07, 32.39], [-5.9, 5.58, 32.36], [-1.95, 2.14, 31.12], [-5.58, 6.88, 30.47], [-0.51, 3.8, 30.45], [1.62, 4.58, 30.04], [0.71, 1.84, 29.94], [-2.76, 4.38, 29.82], [-2.04, 2.37, 41.4], [-7.0, 3.99, 41.09], [-4.64, 2.44, 41.09], [-2.65, 10.09, 41.29], [-4.78, 4.71, 41.28], [-2.68, 4.28, 40.29], [-3.61, 11.02, 39.03], [-3.17, 1.83, 39.02], [-7.25, 5.21, 39.03], [-5.18, 3.56, 39.02], [2.96, 8.43, 37.79], [-4.82, 4.74, 37.06], [-2.62, 10.16, 37.08], [-4.58, 2.5, 36.65], [-7.09, 4.02, 36.64], [-4.77, 10.59, 36.38], [-2.67, 4.28, 35.02], [-2.18, 10.31, 34.74], [-5.29, 4.61, 34.74], [-7.52, 3.86, 34.28], [-4.13, 2.64, 34.3], [-1.96, 2.16, 33.57], [-0.13, 0.54, 32.36], [-3.86, 3.99, 32.39], [-2.29, 11.47, 32.36], [-0.3, 9.78, 32.39], [-4.76, 10.53, 31.04], [-4.13, 2.62, 30.48], [-7.54, 3.81, 30.4], [-5.33, 4.54, 29.91], [-2.09, 10.29, 30.02], [2.89, 8.68, 29.72], [-4.84, 10.78, 41.4], [-1.4, 8.2, 41.09], [0.96, 6.65, 41.09], [-1.25, 5.89, 41.29], [0.82, 8.91, 41.28], [2.93, 8.48, 40.29], [-2.21, 6.82, 39.03], [2.44, 6.03, 39.02], [-1.65, 9.41, 39.03], [0.43, 7.77, 39.02], [-4.05, 8.43, 37.79], [0.78, 8.94, 37.06], [-1.22, 5.96, 37.08], [1.03, 6.7, 36.65], [-1.48, 8.22, 36.64], [-3.36, 6.38, 36.38], [2.94, 8.49, 35.02], [-0.77, 6.12, 34.74], [0.32, 8.8, 34.75], [-1.91, 8.07, 34.27], [1.48, 6.84, 34.3], [-4.76, 10.56, 33.56], [-2.95, 8.95, 32.34], [1.75, 8.16, 32.37], [-0.92, 7.25, 32.34], [1.12, 5.61, 32.35], [-3.4, 6.35, 30.98], [1.5, 6.85, 30.38], [-1.93, 8.0, 30.37], [0.24, 8.74, 30.04], [-0.67, 6.06, 29.95], [-4.14, 8.68, 29.59]], "largest_force_eV_per_A": 0.035}, "notes_on_the_results": {"warnings": ["Spin–orbit coupling may close or invert PbS's gap, so its edges may be out by a few tenths of an eV.", "The joined cell has rearranged, moving an atom of Pb in PbS by 1.8 Å, and another search could end elsewhere.", "The comparison with measurements had no search of the whole zone, and took every spin–orbit shift from r²SCAN, so it doesn't test how the edges of PbS are found here."], "why_null": "Values of electron_barrier_eV, hole_barrier_eV and interface_dipole_eV that aren't known to be sound are left out."}, "run_times": ["structure search with the learned potential PET-MAD and D3 (176 atoms): 227 s on 16 vCPUs (Intel Xeon).", "r²SCAN+rVV10 potentials and edges of a bulk crystal in our DFT code (2 atoms): 5 s on 16 vCPUs (AMD EPYC).", "HSE06 band edges of a bulk crystal in our DFT code (2 atoms): 8 s on 16 vCPUs (AMD EPYC).", "r²SCAN+rVV10 relaxation of a slab in our DFT code, 3 runs (80 to 176 atoms): 32 to 592 s each on 16 vCPUs (AMD EPYC, Intel Xeon).", "r²SCAN+rVV10 single point of a slab in our DFT code (176 atoms): 417 s on 60 vCPUs (Intel Xeon).", "r²SCAN+rVV10 single point of a slab in our DFT code, 2 runs (80 to 96 atoms): 59 to 147 s each on 16 vCPUs (AMD EPYC, Intel Xeon).", "HSE06 band edges of PbS, at listed points and over the zone, in our DFT code (2 atoms): 9 s on 16 vCPUs (AMD EPYC).", "HSE06 band edges of PbS over the zone, without and with spin–orbit coupling, each started from r²SCAN, in our DFT code (2 atoms): 54 s on 16 vCPUs (Intel Xeon)."]}